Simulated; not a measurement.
{"material": "Pm-3m RuAl(111) on Fm-3m ZrO₂(111)", "family": "metals on semiconductors and insulators", "design": {"substrate": "ZrO2 Fm-3m", "film": "RuAl", "fit": 1}, "method": "One abrupt interface between two stoichiometric slabs in vacuum, at 0 K, with the film strained to the substrate. Indices are on the axes of each space group's standard setting. Each crystal was relaxed beforehand in r²SCAN+rVV10 in VASP. The learned potential PET-MAD ranked its faces and endings, and with D3 chose the arrangement, and but for magnetic metals and some other magnets set the film's thinning and inner displacements and each slab's far face, which DFT holds as they are. r²SCAN+rVV10 in our DFT code (PAW, 480 eV, dipole correction) relaxed up to 6 Å on each side of the interface, and the same atoms of each slab alone, for up to three pairs of endings. The values are those of the pair with the highest work of separation less the cost of its two cuts, which is the potential's less what the bare slabs gain in DFT. That pair's bare film is then compared, by its shape, with a table, made once beforehand, of the substrates that this library's calculations relaxed for the same cut of its face. Here the most like of them lies clearly above the lowest in a cell that tiles this one, of those with no more paired anions. So the film is also started from that lowest slab, strained to fit, and relaxed and run in the same way as the search's. It ends 0.05 J/m² lower, so the work of separation, the film's bare levels and the dipole are that film's. Band edges are those of the unstrained bulk crystals in HSE06, plus any spin–orbit shift, lined up by the atoms' potentials in each slab's middle, and followed to the interface along any field there. The spin–orbit shifts of ZrO₂ are from r²SCAN in VASP.", "check_against_measurements": {"summary": "The barriers were compared with published measurements on 249 pairs, whatever face was measured and with a pair's two barriers related by its measured gap, and were 0.45 eV off for electrons and 0.53 for holes (root mean square), with the largest misses on wide gaps. Their differences between two substrates under one metal beat predicting none, though for electrons only narrowly without the gaps of over 5 eV, but those between two metals on one substrate didn't: they were 0.44 eV off against 0.38, though 70% of those measured at 0.2 eV or more had the right sign. The works were compared with those of 62 pairs, mostly from liquid drops on ceramics or glass and then raised by 28% (the median by which the solid metals' calculated surface energies exceed their liquids' measured surface tensions), and were 0.76 J/m² too high on average, most of all on nitrides, SiC and diamond, and their differences were worse than predicting none (1.04 against 0.54 J/m²). The dipole is unchecked. Where two metals' barriers were calculated to differ by 0.65 eV or more, the measured difference was typically a third of that, so a ranking of metals is the calculation's, and may not hold in real contacts. The 25 electron barriers that were calculated at 0.6 eV or less, with 1.5 eV or more for holes, were 0.5 eV too low on average. About a fifth of the library was added after this comparison: most of its magnets, ordered alloys and semimetals, every crystal of over 24 atoms, and those with Pr, Nd or a noble gas. Eleven electron barriers with those metals, seven of them Cr's, were then 0.77 eV off, or 0.43 without Cr on BN, which was 2.2 eV too low. Three more were stopped unfinished.", "properties": {"electron barrier": {"bar": "missed, with an error in a change of substrate of 0.63 eV, against a bar of 0.40 and 1.31 for predicting no change", "least_change_taken_as_resolved": "0.65 eV"}, "hole barrier": {"bar": "missed, with an error in a change of substrate of 0.80 eV, against a bar of 0.40 and 1.71 for predicting no change", "least_change_taken_as_resolved": "0.8 eV"}}, "failed": {"a barrier's change between two metals on one substrate": "an error of 0.44 eV, against a bar of 0.40 and 0.38 for predicting no change", "work of separation": "an error in a change of 1.04 J/m², against a bar of 0.45 and 0.54 for predicting no change"}}, "known_limit": "Against measurements of liquid metals on crystals with a gap, this method's works of separation did worse than predicting no change. They are those of ideal, clean faces, and can be many times the measured ones, above all on diamond, SiC and nitrides. Our DFT code often warns that a k-mesh, which is shifted off Γ, lacks the crystal's symmetry. For 107 bulk crystals with that warning, the HSE06 gaps were within 0.1 eV of VASP's. Its effect on the slabs is untested.", "warnings": ["Nothing tests how far the two crystals would react in time, or whether this interface could be grown. Other faces, endings or oxygen contents can give very different values."], "caution": "Some of these results are doubtful; see the notes after them.", "substrate": {"formula": "ZrO2", "space_group": "Fm-3m", "lattice_lengths_A": [5.081, 5.081, 5.081], "face": "(111)", "cells_in_the_ending": 1, "outer_planes_before_relaxing": "O, Zr at 0.7 Å, O at 1.5 Å, O at 2.9 Å", "on_the_relaxed_bare_face": "each element's outermost atom lies at a depth of 0.0 Å for O and 0.8 Å for Zr", "hse06_gap_eV": 5.0, "r2scan_rvv10_gap_without_spin_orbit_coupling_eV": 3.89, "spin_orbit_coupling_included": true, "bare_ionisation_energy_eV": 7.88, "bare_electron_affinity_eV": 2.88}, "film": {"formula": "RuAl", "space_group": "Pm-3m", "lattice_lengths_A": [2.979, 2.979, 2.979], "face": "(111)", "cells_in_the_ending": 1, "outer_planes_before_relaxing": "Ru, Al at 0.9 Å, Ru at 1.7 Å, Al at 2.6 Å", "on_the_relaxed_bare_face": "each element's outermost atom lies at a depth of 0.0 Å for Ru and 0.6 Å for Al", "note": "The lattice lengths are the unstrained crystal's, and the bare levels the strained film's.", "bare_work_function_eV": 4.67}, "fit": "3 cells of RuAl(111) on 4 of ZrO₂(111), with [11-2] along [10-1], in 44.7 Å² and 126 atoms; the film is strained by −1.5% and −1.5% in the plane and +1.3% along its normal", "values": {"electron_barrier_eV": 1.6, "hole_barrier_eV": 3.4, "work_of_separation_J_per_m2": 1.8, "shortest_distance_across_A": 1.86, "interface_dipole_eV": 0.19}, "standard_errors": {}, "definitions": {"electron_barrier_eV": "The substrate's conduction edge less the Fermi level.", "hole_barrier_eV": "The Fermi level less the substrate's valence edge.", "work_of_separation_J_per_m2": "The energy to part the interface into two relaxed slabs, with the film still strained.", "shortest_distance_across_A": "The shortest distance between an atom of the substrate and one of the film.", "interface_dipole_eV": "How far joining raises the film's levels against the substrate's, from where a common vacuum level puts them."}, "search": ["the learned potential PET-MAD, with D3's dispersion, relaxed 32 placings of 2 pairs of endings, and has a work of separation of 2.13 J/m² for this one, against its own bare slabs", "ZrO₂ ends, before relaxing and in one cell of its face, in O, Zr at 0.7 Å, O at 1.5 Å, O at 2.9 Å", "RuAl ends, before relaxing and in one cell of its face, in Ru, Al at 0.9 Å, Ru at 1.7 Å, Al at 2.6 Å"], "other_endings": ["with RuAl ending in Al, Ru at 0.9 Å, Al at 1.7 Å, Ru at 2.6 Å, the search's own cells rank 0.45 J/m² behind in the same DFT, and that pair was taken no further"], "bonding": "shortest distance across 1.86 Å (Al–O, the film's atom first); contacts within 1.17 times their covalent radii and 0.7 Å of both atoms' shortest: Al–O 2.2 per nm² at 1.86 Å, Ru–O 8.9 per nm² at 2.05–2.26 Å, Ru–Zr 2.2 per nm² at 2.73 Å, Al–Zr 2.2 per nm² at 3.38 Å", "structure": {"cell_A": [[7.185, 0.0, 0.0], [-3.593, 6.223, 0.0], [0.0, 0.0, 46.08]], "symbols": "O Zr O O Zr O O Zr O O Zr O O Zr O O Zr O O Zr O O Zr O O Zr O O Zr O O Zr O O Zr O O Zr O O Zr O O Zr O O Zr O O Zr O O Zr O O Zr O O Zr O O Zr O O Zr O O Zr O O Zr O O Zr O O Zr O O Zr O O Zr O Al Ru Al Ru Al Ru Al Ru Al Ru Al Ru Al Ru Al Ru Al Ru Al Ru Al Ru Al Ru Al Ru Al Ru Al Ru Al Ru Al Ru Al Ru Al Ru Al Ru Al Ru", "substrate_atoms": 84, "positions_from_the_learned_potential_A": [[0.0, 2.07, 7.1], [3.59, 6.21, 7.9], [1.8, 1.04, 8.64], [3.59, 6.22, 10.05], [1.79, 1.03, 10.79], [0.0, 2.07, 11.52], [1.8, 1.04, 12.99], [0.0, 2.07, 13.72], [-0.0, 0.0, 14.46], [0.0, 2.07, 15.92], [-0.0, 0.0, 16.66], [1.8, 1.04, 17.39], [-0.0, 0.0, 18.86], [1.8, 1.04, 19.59], [0.0, 2.07, 20.32], [1.81, 1.14, 21.83], [-0.0, 2.09, 22.5], [-3.52, 6.16, 23.18], [-0.17, 1.92, 24.74], [-3.51, 6.15, 25.44], [1.83, 1.14, 26.25], [-1.79, 5.19, 7.1], [5.39, 3.1, 7.9], [0.0, 4.15, 8.64], [5.39, 3.11, 10.05], [-0.0, 4.15, 10.79], [-1.8, 5.18, 11.52], [-0.0, 4.15, 12.99], [-1.8, 5.19, 13.72], [5.39, 3.11, 14.46], [-1.8, 5.19, 15.92], [-1.8, 3.11, 16.66], [-0.0, 4.15, 17.39], [-1.8, 3.11, 18.86], [-0.0, 4.15, 19.59], [-1.8, 5.19, 20.32], [0.05, 4.1, 21.75], [-1.79, 5.2, 22.47], [-1.76, 3.23, 23.25], [-1.79, 5.23, 24.83], [-1.77, 3.13, 25.37], [0.06, 4.1, 26.14], [3.6, 2.07, 7.1], [-0.0, 6.21, 7.9], [5.39, 1.04, 8.64], [0.0, 6.22, 10.05], [5.38, 1.03, 10.79], [3.59, 2.07, 11.52], [5.39, 1.04, 12.99], [3.59, 2.07, 13.72], [3.59, 0.0, 14.46], [3.59, 2.07, 15.92], [3.59, 0.0, 16.66], [5.39, 1.04, 17.39], [3.59, 0.0, 18.86], [5.39, 1.04, 19.59], [3.59, 2.07, 20.32], [5.37, 1.07, 21.87], [3.59, 2.09, 22.49], [-0.05, 6.11, 23.24], [3.65, 1.99, 24.59], [3.58, 0.05, 25.45], [4.93, 1.47, 26.64], [1.8, 5.19, 7.1], [1.79, 3.1, 7.9], [3.59, 4.15, 8.64], [1.8, 3.11, 10.05], [3.59, 4.15, 10.79], [1.8, 5.18, 11.52], [3.59, 4.15, 12.99], [1.8, 5.19, 13.72], [1.8, 3.11, 14.46], [1.8, 5.19, 15.92], [1.8, 3.11, 16.66], [3.59, 4.15, 17.39], [1.8, 3.11, 18.86], [3.59, 4.15, 19.59], [1.8, 5.19, 20.32], [3.53, 4.08, 21.8], [1.79, 5.2, 22.52], [1.7, 3.21, 23.44], [1.82, 5.53, 24.8], [1.77, 3.07, 25.51], [3.52, 4.05, 26.07], [1.9, 2.89, 38.98], [0.7, 4.97, 38.25], [3.1, 0.82, 37.31], [1.9, 2.89, 36.47], [0.7, 4.97, 35.61], [3.09, 0.82, 34.74], [1.89, 2.89, 33.88], [0.7, 4.96, 33.01], [3.1, 0.81, 32.14], [1.91, 2.92, 31.3], [0.68, 4.95, 30.47], [3.13, 0.81, 29.54], [1.85, 2.79, 28.84], [4.09, 3.16, 27.9], [-1.69, 4.97, 38.98], [0.7, 0.82, 38.25], [-0.5, 2.89, 37.31], [-1.7, 4.97, 36.47], [0.7, 0.82, 35.61], [-0.5, 2.89, 34.74], [-1.7, 4.97, 33.88], [0.7, 0.82, 33.03], [-0.51, 2.88, 32.14], [-1.72, 4.96, 31.27], [0.73, 0.84, 30.53], [-0.53, 2.82, 29.52], [-1.53, 4.91, 28.72], [0.87, 4.86, 27.93], [5.49, 0.82, 38.98], [4.29, 2.89, 38.25], [3.1, 4.97, 37.31], [5.49, 0.82, 36.47], [4.29, 2.89, 35.61], [3.09, 4.97, 34.74], [5.49, 0.82, 33.88], [4.29, 2.89, 33.0], [3.09, 4.98, 32.14], [5.49, 0.8, 31.25], [4.29, 2.9, 30.44], [3.05, 5.17, 29.22], [5.34, 1.02, 28.39], [0.69, 0.67, 28.0]], "relaxed_positions_A": [[0.0, 2.07, 7.1], [3.59, 6.21, 7.9], [1.8, 1.04, 8.64], [3.59, 6.22, 10.05], [1.79, 1.03, 10.79], [0.0, 2.07, 11.52], [1.8, 1.04, 12.99], [0.0, 2.07, 13.72], [0.0, 0.0, 14.46], [0.0, 2.07, 15.92], [0.0, 0.0, 16.66], [1.8, 1.04, 17.39], [0.0, 0.0, 18.86], [1.8, 1.04, 19.59], [0.0, 2.07, 20.32], [1.83, 1.15, 21.82], [-0.0, 2.08, 22.54], [-3.53, 6.16, 23.1], [-0.2, 1.87, 24.73], [-3.51, 6.17, 25.55], [1.85, 1.17, 26.24], [-1.79, 5.19, 7.1], [5.39, 3.1, 7.9], [0.0, 4.15, 8.64], [5.39, 3.11, 10.05], [-0.0, 4.15, 10.79], [-1.8, 5.18, 11.52], [0.0, 4.15, 12.99], [-1.8, 5.19, 13.72], [5.39, 3.11, 14.46], [-1.8, 5.19, 15.92], [-1.8, 3.11, 16.66], [0.0, 4.15, 17.39], [-1.8, 3.11, 18.86], [0.0, 4.15, 19.59], [-1.8, 5.19, 20.32], [0.05, 4.1, 21.73], [-1.79, 5.2, 22.5], [-1.75, 3.24, 23.26], [-1.83, 5.26, 24.82], [-1.78, 3.12, 25.37], [0.05, 4.1, 25.98], [3.6, 2.07, 7.1], [-0.0, 6.21, 7.9], [5.39, 1.04, 8.64], [0.0, 6.22, 10.05], [5.38, 1.03, 10.79], [3.59, 2.07, 11.52], [5.39, 1.04, 12.99], [3.59, 2.07, 13.72], [3.59, 0.0, 14.46], [3.59, 2.07, 15.92], [3.59, 0.0, 16.66], [5.39, 1.04, 17.39], [3.59, 0.0, 18.86], [5.39, 1.04, 19.59], [3.59, 2.07, 20.32], [5.35, 1.08, 21.86], [3.59, 2.09, 22.5], [-0.05, 6.1, 23.25], [3.67, 2.0, 24.59], [3.57, 0.05, 25.47], [5.0, 1.43, 26.63], [1.8, 5.19, 7.1], [1.79, 3.1, 7.9], [3.59, 4.15, 8.64], [1.8, 3.11, 10.05], [3.59, 4.15, 10.79], [1.8, 5.18, 11.52], [3.59, 4.15, 12.99], [1.8, 5.19, 13.72], [1.8, 3.11, 14.46], [1.8, 5.19, 15.92], [1.8, 3.11, 16.66], [3.59, 4.15, 17.39], [1.8, 3.11, 18.86], [3.59, 4.15, 19.59], [1.8, 5.19, 20.32], [3.53, 4.06, 21.79], [1.79, 5.2, 22.56], [1.7, 3.21, 23.45], [1.86, 5.51, 24.81], [1.83, 3.11, 25.54], [3.56, 4.03, 26.17], [1.77, 2.95, 39.06], [0.57, 5.03, 38.34], [2.97, 0.88, 37.4], [1.77, 2.95, 36.55], [0.57, 5.03, 35.69], [2.97, 0.88, 34.83], [1.77, 2.96, 33.96], [0.58, 5.04, 33.07], [2.98, 0.88, 32.21], [1.76, 2.95, 31.39], [0.55, 4.98, 30.52], [3.07, 0.86, 29.58], [1.86, 2.99, 28.92], [4.16, 3.04, 27.99], [-1.82, 5.03, 39.06], [0.57, 0.88, 38.34], [-0.62, 2.95, 37.4], [-1.82, 5.03, 36.55], [0.57, 0.88, 35.69], [-0.63, 2.96, 34.83], [-1.82, 5.03, 33.96], [0.57, 0.88, 33.09], [-0.63, 2.95, 32.23], [-1.81, 5.01, 31.36], [0.65, 0.85, 30.55], [-0.72, 2.78, 29.57], [-1.86, 5.07, 28.83], [0.43, 4.74, 27.89], [5.36, 0.88, 39.06], [4.17, 2.96, 38.34], [2.97, 5.03, 37.4], [5.36, 0.88, 36.55], [4.16, 2.95, 35.69], [2.97, 5.03, 34.83], [5.36, 0.88, 33.96], [4.16, 2.96, 33.08], [2.96, 5.05, 32.19], [5.37, 0.91, 31.27], [4.12, 3.02, 30.52], [2.92, 5.13, 29.53], [5.27, 0.74, 28.34], [0.65, 1.03, 27.99]], "largest_force_eV_per_A": 0.077}, "notes_on_the_results": {"warnings": ["The joined cell is the search's own, and wasn't started again from the lower bare film, so it may not be the lowest. A lower one would have a higher work, and could have another line-up and dipole.", "The comparison with measurements had each search's own bare slabs and joined cell, so it doesn't test a work that is found this way."]}, "run_times": ["structure search with the learned potential PET-MAD and D3 (126 atoms): 440 s on 16 vCPUs (AMD EPYC).", "r²SCAN+rVV10 potentials and edges of a bulk crystal in our DFT code (3 atoms): 3 s on 16 vCPUs (AMD EPYC).", "HSE06 band edges of a bulk crystal in our DFT code (3 atoms): 7 s on 16 vCPUs (Intel Xeon).", "r²SCAN+rVV10 relaxation of a slab in our DFT code, 6 runs (42 to 126 atoms): 55 to 3,982 s each on 16 vCPUs (AMD EPYC, Intel Xeon).", "r²SCAN+rVV10 single point of a slab in our DFT code, 5 runs (42 to 126 atoms): 32 to 522 s each on 16 vCPUs (AMD EPYC, Intel Xeon).", "r²SCAN+rVV10 relaxation of the film that starts from the table's slab in our DFT code (42 atoms): 104 s on 16 vCPUs (Intel Xeon).", "r²SCAN+rVV10 single point of the film that starts from the table's slab in our DFT code (42 atoms): 48 s on 16 vCPUs (Intel Xeon).", "HSE06 band edges of ZrO₂, at listed points and over the zone, in our DFT code (3 atoms): 10 s on 16 vCPUs (Intel Xeon)."]}